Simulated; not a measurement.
{"series": "Selective deposition: each precursor on a layer of PhCOOH [benzoic acid] on amorphous HfO₂ with 6.7 OH per nm²", "what_changes": "the precursor", "about": "These values are gathered from the members' own records, and the series may have further members that aren't given here. A pair of members is compared in the methods that have both. The methods disagree on it if two put it in opposite orders, each by more than any stated margin, and it's otherwise too close to tell if one is within that margin. Signs are counted likewise. A percentage is null where the mean size is within the margin. Agreement between methods doesn't show that they're right.", "quantities": [{"quantity": "the whole precursor's adsorption energy on the full layer, in eV", "methods_and_checks": ["Plane-wave PAW DFT on slabs in the DFT code. Learned potentials proposed the structures, r²SCAN+rVV10 converged them, and any other method is a single point on those. Energies have no zero-point terms. Each member has the fastest of its searched reactions, by transition-state theory at 250 °C and 10 Pa, so the sort can change along the series. A product can fall back until its by-product leaves, or until a further step uses it up, which is assumed to take a second. An H atom that splits off an arriving molecule on a metal is assumed not to return. The layer is one packing in a small periodic cell, on an ideal slab, and a missing molecule repeats in every cell. A real layer has a range of gaps, and boundaries and dirt, and can spread aside to make room. A co-reactant can also change it, as by hydrolysing a silane's remaining ligands. So these numbers don't say whether a real film grows. No barrier in a layer has been checked against a measurement. Forty cases on layers were searched again, from another seed and with twice the effort. In r²SCAN+rVV10, 76 bound states moved by 0.06 eV on average (5% of the binding), and three were lower by 0.2 to 0.9 eV. 126 reactions' tops moved by 0.15 eV (13% of their mean distance from the gas's level): 12 were lower by 0.2 to 1.3 eV, and 14 higher by 0.2 to 1.0. So the fastest rate at 250 °C moved over a hundredfold on 17 of 75 faces. Both searches share their potentials and their rules for sites, and can miss the same path. These are calculated steps on ideal slabs, and no forecast of whether or where a film grows, even where the methods agree. A rule that we built on such steps called 22 of 50 published cases of selective deposition rightly (44%), where always saying “no selectivity” gets 25."], "members": [{"member": "HfCl₄ [hafnium tetrachloride]", "r²SCAN+rVV10": -0.43, "rev-vdW-DF2": -0.38, "optB88-vdW": -0.57, "HSE06-D3(BJ)": -0.54, "ωB97M-V": -0.49}]}, {"quantity": "the energy of the fastest reaction's top on the full layer, from the reactants, in eV", "methods_and_checks": ["Plane-wave PAW DFT on slabs in the DFT code. Learned potentials proposed the structures, r²SCAN+rVV10 converged them, and any other method is a single point on those. Energies have no zero-point terms. Each member has the fastest of its searched reactions, by transition-state theory at 250 °C and 10 Pa, so the sort can change along the series. A product can fall back until its by-product leaves, or until a further step uses it up, which is assumed to take a second. An H atom that splits off an arriving molecule on a metal is assumed not to return. The layer is one packing in a small periodic cell, on an ideal slab, and a missing molecule repeats in every cell. A real layer has a range of gaps, and boundaries and dirt, and can spread aside to make room. A co-reactant can also change it, as by hydrolysing a silane's remaining ligands. So these numbers don't say whether a real film grows. No barrier in a layer has been checked against a measurement. Forty cases on layers were searched again, from another seed and with twice the effort. In r²SCAN+rVV10, 76 bound states moved by 0.06 eV on average (5% of the binding), and three were lower by 0.2 to 0.9 eV. 126 reactions' tops moved by 0.15 eV (13% of their mean distance from the gas's level): 12 were lower by 0.2 to 1.3 eV, and 14 higher by 0.2 to 1.0. So the fastest rate at 250 °C moved over a hundredfold on 17 of 75 faces. Both searches share their potentials and their rules for sites, and can miss the same path. These are calculated steps on ideal slabs, and no forecast of whether or where a film grows, even where the methods agree. A rule that we built on such steps called 22 of 50 published cases of selective deposition rightly (44%), where always saying “no selectivity” gets 25."], "members": [{"member": "HfCl₄ [hafnium tetrachloride]", "note": "[C₇H₅O₂]* + HfCl₄ → Cl* + [C₇H₅O₂]HfCl₃*, where the inhibitor's group is in square brackets. Its top is a constrained structure, and no saddle. Somewhere on its path other bonds changed too, or an inhibitor was pushed up.", "rev-vdW-DF2": 3.38, "optB88-vdW": 3.16, "HSE06-D3(BJ)": 3.05, "ωB97M-V": 2.77}]}, {"quantity": "the whole precursor's adsorption energy on the layer with one molecule missing, in eV", "methods_and_checks": ["Plane-wave PAW DFT on slabs in the DFT code. Learned potentials proposed the structures, r²SCAN+rVV10 converged them, and any other method is a single point on those. Energies have no zero-point terms. Each member has the fastest of its searched reactions, by transition-state theory at 250 °C and 10 Pa, so the sort can change along the series. A product can fall back until its by-product leaves, or until a further step uses it up, which is assumed to take a second. An H atom that splits off an arriving molecule on a metal is assumed not to return. The layer is one packing in a small periodic cell, on an ideal slab, and a missing molecule repeats in every cell. A real layer has a range of gaps, and boundaries and dirt, and can spread aside to make room. A co-reactant can also change it, as by hydrolysing a silane's remaining ligands. So these numbers don't say whether a real film grows. No barrier in a layer has been checked against a measurement. Forty cases on layers were searched again, from another seed and with twice the effort. In r²SCAN+rVV10, 76 bound states moved by 0.06 eV on average (5% of the binding), and three were lower by 0.2 to 0.9 eV. 126 reactions' tops moved by 0.15 eV (13% of their mean distance from the gas's level): 12 were lower by 0.2 to 1.3 eV, and 14 higher by 0.2 to 1.0. So the fastest rate at 250 °C moved over a hundredfold on 17 of 75 faces. Both searches share their potentials and their rules for sites, and can miss the same path. These are calculated steps on ideal slabs, and no forecast of whether or where a film grows, even where the methods agree. A rule that we built on such steps called 22 of 50 published cases of selective deposition rightly (44%), where always saying “no selectivity” gets 25."], "members": [{"member": "HfCl₄ [hafnium tetrachloride]", "r²SCAN+rVV10": -0.53, "rev-vdW-DF2": -0.41, "optB88-vdW": -0.68, "HSE06-D3(BJ)": -0.66, "ωB97M-V": -0.65}]}, {"quantity": "the energy of the fastest reaction's top on the layer with one molecule missing, from the reactants, in eV", "methods_and_checks": ["Plane-wave PAW DFT on slabs in the DFT code. Learned potentials proposed the structures, r²SCAN+rVV10 converged them, and any other method is a single point on those. Energies have no zero-point terms. Each member has the fastest of its searched reactions, by transition-state theory at 250 °C and 10 Pa, so the sort can change along the series. A product can fall back until its by-product leaves, or until a further step uses it up, which is assumed to take a second. An H atom that splits off an arriving molecule on a metal is assumed not to return. The layer is one packing in a small periodic cell, on an ideal slab, and a missing molecule repeats in every cell. A real layer has a range of gaps, and boundaries and dirt, and can spread aside to make room. A co-reactant can also change it, as by hydrolysing a silane's remaining ligands. So these numbers don't say whether a real film grows. No barrier in a layer has been checked against a measurement. Forty cases on layers were searched again, from another seed and with twice the effort. In r²SCAN+rVV10, 76 bound states moved by 0.06 eV on average (5% of the binding), and three were lower by 0.2 to 0.9 eV. 126 reactions' tops moved by 0.15 eV (13% of their mean distance from the gas's level): 12 were lower by 0.2 to 1.3 eV, and 14 higher by 0.2 to 1.0. So the fastest rate at 250 °C moved over a hundredfold on 17 of 75 faces. Both searches share their potentials and their rules for sites, and can miss the same path. These are calculated steps on ideal slabs, and no forecast of whether or where a film grows, even where the methods agree. A rule that we built on such steps called 22 of 50 published cases of selective deposition rightly (44%), where always saying “no selectivity” gets 25."], "members": [{"member": "HfCl₄ [hafnium tetrachloride]", "note": "O–H* + HfCl₄ → O–HfCl₃* + HCl. Somewhere on its path inhibitors have moved across the face, with no barrier calculated for that. Somewhere on its path other bonds changed too, or an inhibitor was pushed up.", "r²SCAN+rVV10": 0.2, "rev-vdW-DF2": 0.51, "optB88-vdW": 0.14, "HSE06-D3(BJ)": 0.2, "ωB97M-V": -0.02}]}]}